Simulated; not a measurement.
{"material": "I-42m Cu₂ZnGeSe₄(101) on P6₃/mmc MoS₂(0001)", "family": "junctions of semiconductors and insulators", "design": {"substrate": "MoS2", "film": "Cu2ZnGeSe4", "fit": 1}, "method": "One abrupt interface between two stoichiometric slabs in vacuum, at 0 K, with the film strained to the substrate. Indices are on the axes of each space group's standard setting. Each crystal was relaxed beforehand in r²SCAN+rVV10 in VASP. The learned potential PET-MAD ranked its faces and endings, and with D3 chose the arrangement, and but for magnetic metals and some other magnets set the film's thinning and inner displacements and each slab's far face, which DFT holds as they are. r²SCAN+rVV10 in our DFT code (PAW, 480 eV, dipole correction) relaxed up to 6 Å on each side of the interface, and the same atoms of each slab alone, for up to three pairs of endings. The values are those of the pair with the highest work of separation less the cost of its two cuts, which is the potential's less what the bare slabs gain in DFT. Band edges are those of the unstrained bulk crystals in HSE06, plus any spin–orbit shift from r²SCAN in VASP, lined up by the atoms' potentials in each slab's middle, and followed to the interface along any field there.", "check_against_measurements": {"summary": "The valence offsets were compared with published measurements on 103 pairs, whatever face was measured, and the conduction offsets on 40, many of them derived from measured gaps. They were 0.91 and 0.93 eV off (root mean square). Half of the valence offsets were within 0.38 eV, but 19 missed by over 1 eV, and the worst by 3.9 eV. Sorted afterwards, those with a face that is said to be made neutral by a partly filled plane, or with a warning of a field, did no better than predicting no change, and those with a gap of over 6 eV were about 1.2 eV off. The work and the dipole are unchecked. About a fifth of the library was added after this comparison: most of its magnets, ordered alloys and semimetals, every crystal of over 24 atoms, and those with Pr, Nd or a noble gas.", "properties": {"valence offset": {"bar": "missed, with a mean error in a change of 0.92 eV, against a bar of 0.35 and 1.76 for predicting no change", "least_change_taken_as_resolved": "0.95 eV"}, "conduction offset": {"bar": "missed, with a mean error in a change of 0.70 eV, against a bar of 0.35 and 1.42 for predicting no change", "least_change_taken_as_resolved": "0.95 eV"}}}, "known_limit": "Our DFT code often warns that a k-mesh, which is shifted off Γ, lacks the crystal's symmetry. For 107 bulk crystals with that warning, the HSE06 gaps were within 0.1 eV of VASP's. Its effect on the slabs is untested.", "warnings": ["Nothing tests how far the two crystals would react in time, or whether this interface could be grown. Other faces, endings or oxygen contents can give very different values."], "substrate": {"formula": "MoS2", "space_group": "P6_3/mmc", "lattice_lengths_A": [3.175, 3.175, 12.402], "face": "(0001)", "cells_in_the_ending": 1, "outer_planes_before_relaxing": "S, Mo at 1.6 Å", "on_the_relaxed_bare_face": "each element's outermost atom lies at a depth of 0.0 Å for S and 1.6 Å for Mo", "hse06_gap_eV": 1.45, "r2scan_rvv10_gap_without_spin_orbit_coupling_eV": 1.01, "spin_orbit_coupling_included": true, "bare_ionisation_energy_eV": 5.73, "bare_electron_affinity_eV": 4.29}, "film": {"formula": "Cu2ZnGeSe4", "space_group": "I-42m", "lattice_lengths_A": [5.562, 5.562, 11.136], "face": "(101)", "cells_in_the_ending": 1, "outer_planes_before_relaxing": "Se, Ge at 0.6 Å, Se at 1.2 Å, Cu at 1.8 Å", "on_the_relaxed_bare_face": "each element's outermost atom lies at a depth of 0.0 Å for Se, 1.1 Å for Ge, 1.7 Å for Cu and 3.0 Å for Zn", "note": "The lattice lengths are the unstrained crystal's, and the bare levels the strained film's.", "hse06_gap_eV": 0.8, "r2scan_rvv10_gap_without_spin_orbit_coupling_eV": 0.11, "spin_orbit_coupling_included": true, "bare_ionisation_energy_eV": 5.71, "bare_electron_affinity_eV": 4.92}, "fit": "2 cells of Cu₂ZnGeSe₄(101) on 8 of MoS₂(0001), with [010] along [1-100], in 69.8 Å² and 176 atoms; the film is strained by +2.0% and −1.1% in the plane and −0.1% along its normal", "values": {"valence_offset_eV": -0.07, "conduction_offset_eV": -0.72, "work_of_separation_J_per_m2": 0.24, "shortest_distance_across_A": 3.31, "interface_dipole_eV": -0.09, "alignment": "between types I and II, as the two valence edges are nearly level"}, "standard_errors": {"work_of_separation_J_per_m2": 0.01, "valence_offset_eV": 0.21, "conduction_offset_eV": 0.21, "interface_dipole_eV": 0.21, "shortest_distance_across_A": 0.52}, "definitions": {"valence_offset_eV": "The film's valence edge less the substrate's.", "conduction_offset_eV": "The film's conduction edge less the substrate's.", "work_of_separation_J_per_m2": "The energy to part the interface into two relaxed slabs, with the film still strained.", "shortest_distance_across_A": "The shortest distance between an atom of the substrate and one of the film.", "interface_dipole_eV": "How far joining raises the film's levels against the substrate's, from where a common vacuum level puts them.", "standard_errors": "Rough allowances for tied endings, a field in a slab, charge in r²SCAN's bands or a semimetal's gap on the k-mesh. They aren't statistical, and leave out the method's own error."}, "search": ["the learned potential PET-MAD, with D3's dispersion, relaxed 32 placings of 2 pairs of endings, and has a work of separation of 0.25 J/m² for this one", "MoS₂ ends, before relaxing and in one cell of its face, in S, Mo at 1.6 Å", "Cu₂ZnGeSe₄ ends, before relaxing and in one cell of its face, in Se, Ge at 0.6 Å, Se at 1.2 Å, Cu at 1.8 Å"], "other_endings": ["in the same DFT with Cu₂ZnGeSe₄ ending in Cu, Se at 0.6 Å, Zn at 1.2 Å, Se at 1.9 Å, which ranks 0.02 J/m² behind: valence offset +0.35 eV, conduction offset −0.30 eV, dipole +0.33 eV and work of separation 0.22 J/m², with a bare ionisation energy of 5.72 eV for Cu₂ZnGeSe₄ and Cu–S nearest across (its joined cell's furthest atom, of Zn, moved 0.70 Å)", "another pair of endings ties with the first, in this ranking or in the potential's alone, so its values could have come first"], "bonding": "shortest distance across 3.31 Å (Se–S, the film's atom first); contacts within 1.17 times their covalent radii and 0.7 Å of both atoms' shortest: none", "structure": {"cell_A": [[0.0, 5.499, 0.0], [-12.699, 0.0, 0.0], [0.0, 0.0, 64.0]], "symbols": "S Mo S S Mo S S Mo S S Mo S S Mo S S Mo S S Mo S S Mo S S Mo S S Mo S S Mo S S Mo S S Mo S S Mo S S Mo S S Mo S S Mo S S Mo S S Mo S S Mo S S Mo S S Mo S S Mo S S Mo S S Mo S S Mo S S Mo S S Mo S S Mo S S Mo S S Mo S S Mo S Cu Se Zn Se Cu Se Ge Se Cu Se Zn Se Cu Se Ge Se Cu Se Zn Se Cu Se Ge Se Cu Se Zn Se Cu Se Ge Se Cu Se Zn Se Cu Se Ge Se Cu Se Zn Se Cu Se Ge Se Cu Se Zn Se Cu Se Ge Se Cu Se Zn Se Cu Se Ge Se Cu Se Zn Se Cu Se Ge Se Cu Se Zn Se Cu Se Ge Se", "substrate_atoms": 96, "positions_from_the_learned_potential_A": [[-7.94, 0.92, 7.74], [-9.53, 1.83, 9.3], [-7.94, 0.92, 10.86], [-9.52, 1.83, 13.91], [-7.94, 0.92, 15.46], [-9.52, 1.83, 17.02], [-7.94, 0.92, 20.11], [-9.52, 1.83, 21.66], [-7.94, 0.92, 23.22], [-9.51, 1.82, 26.25], [-7.93, 0.9, 27.82], [-9.52, 1.82, 29.38], [-9.53, 3.67, 7.74], [-11.11, 4.58, 9.3], [-9.53, 3.67, 10.86], [-11.11, 4.58, 13.91], [-9.52, 3.67, 15.46], [-11.11, 4.58, 17.02], [-9.52, 3.67, 20.11], [-11.11, 4.58, 21.66], [-9.52, 3.67, 23.22], [-11.11, 4.56, 26.25], [-9.52, 3.65, 27.81], [-11.11, 4.56, 29.37], [-4.76, 0.92, 7.74], [-6.35, 1.83, 9.3], [-4.76, 0.92, 10.86], [-6.35, 1.83, 13.91], [-4.76, 0.92, 15.46], [-6.35, 1.83, 17.02], [-4.76, 0.92, 20.11], [-6.35, 1.83, 21.66], [-4.76, 0.92, 23.22], [-6.34, 1.82, 26.26], [-4.75, 0.91, 27.82], [-6.34, 1.84, 29.36], [-6.35, 3.67, 7.74], [-7.94, 4.58, 9.3], [-6.35, 3.67, 10.86], [-7.94, 4.58, 13.91], [-6.35, 3.67, 15.46], [-7.94, 4.58, 17.02], [-6.35, 3.67, 20.11], [-7.94, 4.58, 21.66], [-6.35, 3.67, 23.22], [-7.93, 4.57, 26.25], [-6.35, 3.66, 27.81], [-7.94, 4.56, 29.36], [-1.59, 0.92, 7.74], [-3.18, 1.83, 9.3], [-1.59, 0.92, 10.86], [-3.17, 1.83, 13.91], [-1.59, 0.92, 15.46], [-3.17, 1.83, 17.02], [-1.59, 0.92, 20.11], [-3.17, 1.83, 21.66], [-1.59, 0.92, 23.22], [-3.17, 1.83, 26.26], [-1.58, 0.91, 27.81], [-3.16, 1.83, 29.38], [-3.18, 3.67, 7.74], [-4.76, 4.58, 9.3], [-3.18, 3.67, 10.86], [-4.76, 4.58, 13.91], [-3.17, 3.67, 15.46], [-4.76, 4.58, 17.02], [-3.17, 3.67, 20.11], [-4.76, 4.58, 21.66], [-3.17, 3.67, 23.22], [-4.75, 4.58, 26.26], [-3.17, 3.66, 27.82], [-4.76, 4.58, 29.38], [-11.11, 0.92, 7.74], [-0.0, 1.83, 9.3], [-11.11, 0.92, 10.86], [-0.0, 1.83, 13.91], [-11.11, 0.92, 15.46], [-0.0, 1.83, 17.02], [-11.11, 0.92, 20.11], [-0.0, 1.83, 21.66], [-11.11, 0.92, 23.22], [-12.69, 1.82, 26.25], [-11.1, 0.89, 27.8], [-12.68, 1.81, 29.35], [-0.0, 3.67, 7.74], [-1.59, 4.58, 9.3], [-0.0, 3.67, 10.86], [-1.59, 4.58, 13.91], [-0.0, 3.67, 15.46], [-1.59, 4.58, 17.02], [-0.0, 3.67, 20.11], [-1.59, 4.58, 21.66], [-0.0, 3.67, 23.22], [-1.58, 4.57, 26.25], [-12.69, 3.65, 27.81], [-1.58, 4.58, 29.36], [-4.31, 1.35, 55.43], [-2.79, 5.45, 56.26], [-7.74, 3.86, 54.81], [-5.44, 3.01, 54.4], [-3.5, 4.63, 54.12], [-1.73, 3.03, 53.31], [-6.11, 1.52, 52.64], [-4.21, 0.18, 52.07], [-2.33, 1.58, 51.5], [-6.88, 2.89, 50.82], [-4.92, 4.27, 50.18], [-2.97, 2.88, 49.57], [-7.47, 1.51, 48.96], [-5.59, 0.18, 48.28], [-3.66, 1.52, 47.7], [-1.74, 0.17, 47.13], [-6.21, 4.26, 46.47], [-4.34, 2.89, 45.85], [-2.39, 4.27, 45.21], [-6.79, 0.13, 44.6], [-4.93, 1.51, 43.99], [-3.06, 0.18, 43.31], [-7.48, 4.27, 42.73], [-5.55, 2.92, 42.16], [-3.68, 4.26, 41.5], [-1.81, 2.89, 40.87], [-6.2, 1.53, 40.24], [-4.25, 0.13, 39.63], [-2.4, 1.51, 39.02], [-6.87, 2.93, 38.33], [-4.94, 4.27, 37.76], [-3.05, 2.91, 37.17], [-7.53, 1.51, 36.5], [-5.68, 0.09, 35.9], [-3.82, 1.54, 35.24], [-1.77, 0.25, 34.69], [-6.1, 4.18, 34.0], [-4.32, 2.81, 33.18], [-2.24, 3.9, 33.35], [-6.71, 0.36, 32.36], [-10.66, 4.1, 55.43], [-9.14, 2.7, 56.26], [-1.39, 1.11, 54.81], [-11.79, 0.26, 54.4], [-9.84, 1.88, 54.12], [-8.08, 0.28, 53.31], [-12.46, 4.27, 52.64], [-10.56, 2.93, 52.07], [-8.68, 4.33, 51.5], [-0.53, 0.14, 50.82], [-11.27, 1.53, 50.18], [-9.32, 0.13, 49.57], [-1.12, 4.26, 48.96], [-11.94, 2.93, 48.28], [-10.01, 4.27, 47.7], [-8.09, 2.92, 47.13], [-12.56, 1.51, 46.47], [-10.69, 0.14, 45.85], [-8.74, 1.53, 45.21], [-0.44, 2.88, 44.6], [-11.28, 4.26, 43.99], [-9.41, 2.93, 43.31], [-1.13, 1.52, 42.73], [-11.9, 0.17, 42.16], [-10.03, 1.51, 41.5], [-8.16, 0.14, 40.87], [-12.55, 4.27, 40.24], [-10.6, 2.88, 39.63], [-8.75, 4.26, 39.02], [-0.52, 0.18, 38.33], [-11.29, 1.52, 37.76], [-9.4, 0.16, 37.16], [-1.17, 4.27, 36.5], [-12.03, 2.83, 35.89], [-10.17, 4.29, 35.23], [-8.12, 2.98, 34.69], [-12.44, 1.44, 33.97], [-10.65, 0.06, 33.16], [-8.57, 1.14, 33.32], [-0.4, 3.11, 32.35]], "relaxed_positions_A": [[-7.94, 0.92, 7.74], [-9.53, 1.83, 9.3], [-7.94, 0.92, 10.86], [-9.52, 1.83, 13.91], [-7.94, 0.92, 15.46], [-9.52, 1.83, 17.02], [-7.94, 0.92, 20.11], [-9.52, 1.83, 21.66], [-7.94, 0.92, 23.22], [-9.51, 1.82, 26.27], [-7.93, 0.91, 27.84], [-9.52, 1.82, 29.39], [-9.53, 3.67, 7.74], [-11.11, 4.58, 9.3], [-9.53, 3.67, 10.86], [-11.11, 4.58, 13.91], [-9.52, 3.67, 15.46], [-11.11, 4.58, 17.02], [-9.52, 3.67, 20.11], [-11.11, 4.58, 21.66], [-9.52, 3.67, 23.22], [-11.11, 4.57, 26.27], [-9.52, 3.65, 27.83], [-11.11, 4.57, 29.38], [-4.76, 0.92, 7.74], [-6.35, 1.83, 9.3], [-4.76, 0.92, 10.86], [-6.35, 1.83, 13.91], [-4.76, 0.92, 15.46], [-6.35, 1.83, 17.02], [-4.76, 0.92, 20.11], [-6.35, 1.83, 21.66], [-4.76, 0.92, 23.22], [-6.34, 1.83, 26.28], [-4.75, 0.91, 27.84], [-6.34, 1.84, 29.38], [-6.35, 3.67, 7.74], [-7.94, 4.58, 9.3], [-6.35, 3.67, 10.86], [-7.94, 4.58, 13.91], [-6.35, 3.67, 15.46], [-7.94, 4.58, 17.02], [-6.35, 3.67, 20.11], [-7.94, 4.58, 21.66], [-6.35, 3.67, 23.22], [-7.93, 4.58, 26.27], [-6.35, 3.66, 27.83], [-7.94, 4.57, 29.38], [-1.59, 0.92, 7.74], [-3.18, 1.83, 9.3], [-1.59, 0.92, 10.86], [-3.17, 1.83, 13.91], [-1.59, 0.92, 15.46], [-3.17, 1.83, 17.02], [-1.59, 0.92, 20.11], [-3.17, 1.83, 21.66], [-1.59, 0.92, 23.22], [-3.17, 1.83, 26.28], [-1.58, 0.91, 27.83], [-3.16, 1.82, 29.39], [-3.18, 3.67, 7.74], [-4.76, 4.58, 9.3], [-3.18, 3.67, 10.86], [-4.76, 4.58, 13.91], [-3.17, 3.67, 15.46], [-4.76, 4.58, 17.02], [-3.17, 3.67, 20.11], [-4.76, 4.58, 21.66], [-3.17, 3.67, 23.22], [-4.75, 4.58, 26.28], [-3.17, 3.66, 27.84], [-4.76, 4.58, 29.4], [-11.11, 0.92, 7.74], [-0.0, 1.83, 9.3], [-11.11, 0.92, 10.86], [0.0, 1.83, 13.91], [-11.11, 0.92, 15.46], [0.0, 1.83, 17.02], [-11.11, 0.92, 20.11], [0.0, 1.83, 21.66], [-11.11, 0.92, 23.22], [-12.69, 1.82, 26.27], [-11.1, 0.9, 27.82], [-12.68, 1.81, 29.37], [-0.0, 3.67, 7.74], [-1.59, 4.58, 9.3], [-0.0, 3.67, 10.86], [-1.59, 4.58, 13.91], [0.0, 3.67, 15.46], [-1.59, 4.58, 17.02], [0.0, 3.67, 20.11], [-1.59, 4.58, 21.66], [0.0, 3.67, 23.22], [-1.58, 4.57, 26.28], [-12.69, 3.65, 27.83], [-1.58, 4.58, 29.38], [-4.34, 1.34, 55.43], [-2.82, 5.44, 56.25], [-7.76, 3.85, 54.8], [-5.47, 3.0, 54.39], [-3.52, 4.62, 54.12], [-1.76, 3.02, 53.31], [-6.14, 1.51, 52.64], [-4.23, 0.18, 52.06], [-2.35, 1.57, 51.5], [-6.9, 2.88, 50.81], [-4.95, 4.27, 50.18], [-3.0, 2.87, 49.57], [-7.49, 1.51, 48.96], [-5.62, 0.18, 48.28], [-3.69, 1.52, 47.7], [-1.76, 0.17, 47.13], [-6.24, 4.25, 46.46], [-4.37, 2.88, 45.84], [-2.42, 4.27, 45.21], [-6.81, 0.12, 44.6], [-4.96, 1.51, 43.99], [-3.09, 0.18, 43.3], [-7.5, 4.27, 42.73], [-5.58, 2.92, 42.16], [-3.7, 4.25, 41.49], [-1.83, 2.88, 40.87], [-6.23, 1.52, 40.24], [-4.28, 0.12, 39.62], [-2.42, 1.51, 39.01], [-6.9, 2.93, 38.33], [-4.97, 4.27, 37.76], [-3.07, 2.92, 37.18], [-7.54, 1.52, 36.49], [-5.69, 0.08, 35.89], [-3.84, 1.54, 35.26], [-1.76, 0.28, 34.71], [-6.11, 4.15, 33.97], [-4.3, 2.81, 33.19], [-2.22, 3.9, 33.39], [-6.68, 0.37, 32.39], [-10.69, 4.09, 55.43], [-9.17, 2.69, 56.25], [-1.42, 1.1, 54.8], [-11.82, 0.25, 54.39], [-9.87, 1.87, 54.12], [-8.11, 0.28, 53.31], [-12.48, 4.26, 52.64], [-10.58, 2.93, 52.06], [-8.7, 4.32, 51.5], [-0.56, 0.13, 50.81], [-11.3, 1.52, 50.18], [-9.35, 0.12, 49.57], [-1.14, 4.26, 48.96], [-11.97, 2.93, 48.28], [-10.04, 4.27, 47.7], [-8.11, 2.92, 47.13], [-12.59, 1.5, 46.46], [-10.72, 0.13, 45.84], [-8.77, 1.52, 45.21], [-0.47, 2.87, 44.6], [-11.31, 4.26, 43.99], [-9.43, 2.93, 43.3], [-1.15, 1.52, 42.73], [-11.93, 0.17, 42.16], [-10.05, 1.5, 41.49], [-8.18, 0.13, 40.87], [-12.58, 4.27, 40.24], [-10.63, 2.87, 39.62], [-8.77, 4.26, 39.01], [-0.55, 0.18, 38.33], [-11.32, 1.52, 37.76], [-9.42, 0.17, 37.17], [-1.19, 4.27, 36.48], [-12.04, 2.83, 35.89], [-10.18, 4.29, 35.25], [-8.12, 3.0, 34.7], [-12.44, 1.42, 33.95], [-10.64, 0.05, 33.17], [-8.56, 1.14, 33.35], [-0.38, 3.12, 32.38]], "largest_force_eV_per_A": 0.024}, "run_times": ["structure search with the learned potential PET-MAD and D3 (176 atoms): 241 s on 16 vCPUs (AMD EPYC).", "r²SCAN+rVV10 potentials and edges of a bulk crystal in our DFT code, 2 runs (6 to 8 atoms): 5 to 9 s each on 16 vCPUs (Intel Xeon).", "HSE06 band edges of a bulk crystal in our DFT code, 2 runs (6 to 8 atoms): 6 to 12 s each on 16 vCPUs (AMD EPYC).", "r²SCAN+rVV10 relaxation of a slab in our DFT code, 5 runs (80 to 176 atoms): 45 to 671 s each on 16 vCPUs (AMD EPYC).", "r²SCAN+rVV10 single point of a slab in our DFT code, 5 runs (80 to 176 atoms): 54 to 302 s each on 16 vCPUs (Intel Xeon)."]}